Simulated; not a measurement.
{"formula": "CaThB8", "space_group": "Cmmm", "property": "Bader charges", "method": {"name": "r²SCAN, with Bader's analysis of the density", "program": "our DFT code", "known_error": "In our tests on over 100 crystals, our DFT code's and VASP's mean charges of an element differed by 0.01 e in the median, and by about 0.3 e at most, in perchlorates, where our DFT code's match a calculation with all the electrons."}, "notes": ["Sites are numbered by element in the order of the structure's list, and are given only where an element's atoms differ by 0.05 e or more.", "A Bader charge is not an oxidation state: in a salt it's usually smaller, and in an alloy it also counts how the atoms share the space.", "Our own script averages the atoms' charges, and gives any maximum of the density on a bond between two like atoms of a non-metal or metalloid to those atoms.", "Electrons between the atoms, as in an electride, count as an atom's unless the density has a maximum there.", "The values leave out spin–orbit coupling."], "structure": {"cell": {"a": 10.082, "b": 10.282, "c": 4.095}, "sites": [["Ca", "4i", 0, 0.1804, 0], ["Th", "4g", 0.3144, 0, 0], ["B", "4h", 0.0894, 0, 0.5], ["B", "4j", 0, 0.413, 0.5], ["B", "8m", 0.25, 0.25, 0.204], ["B", "8q", 0.143, 0.3175, 0.5], ["B", "8q", 0.1808, 0.1437, 0.5]], "relaxed_in": "r²SCAN", "starting_structure": "a guess, made by putting other elements into another crystal's structure, and relaxing or resizing it with learned potentials"}, "values": {"mean_charges_e": {"Ca": 1.4, "Th": 1.96, "B": -0.42}, "charges_of_unlike_sites_e": {"B1": -0.29, "B2": -0.42, "B3": -0.43, "B4": -0.44, "B5": -0.45}, "mean_basin_volumes_Å3": {"Ca": 12.0, "Th": 19.8, "B": 9.3}}, "ground_state": {"method": "r²SCAN", "program": "our DFT code", "energy_above_hull_meV_per_atom": 0, "magnetic_order": "none"}, "run_times": {"this_property": ["Our DFT code, r²SCAN single point with Bader charges (20 atoms, 400 k-points): 20 s on 16 vCPUs (Intel Xeon)."]}}